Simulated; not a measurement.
{"material": "Cmcm DyCl₃(001) on C2/m BiSe₂(10-1)", "family": "junctions of semiconductors and insulators", "design": {"substrate": "BiSe2", "film": "DyCl3", "fit": 1}, "method": "One abrupt interface between two stoichiometric slabs in vacuum, at 0 K, with the film strained to the substrate. Indices are on the axes of each space group's standard setting. Each crystal was relaxed beforehand in r²SCAN+rVV10 in VASP. The learned potential PET-MAD ranked its faces and endings, and with D3 chose the arrangement, and but for magnetic metals and some other magnets set the film's thinning and inner displacements and each slab's far face, which DFT holds as they are. r²SCAN+rVV10 in our DFT code (PAW, 480 eV, dipole correction) relaxed up to 6 Å on each side of the interface, and the same atoms of each slab alone, for up to three pairs of endings. The values are those of the pair with the highest work of separation less the cost of its two cuts, which is the potential's less what the bare slabs gain in DFT. Band edges are those of the unstrained bulk crystals in HSE06, plus any spin–orbit shift, lined up by the atoms' potentials in each slab's middle, and followed to the interface along any field there. The spin–orbit shifts of BiSe₂ are HSE06's own, on that build. They're how far the whole zone's edges move, against the mean potential, when the coupling is turned on. The spin–orbit shifts of DyCl₃ are from r²SCAN in VASP.", "check_against_measurements": {"summary": "The valence offsets were compared with published measurements on 103 pairs, whatever face was measured, and the conduction offsets on 40, many of them derived from measured gaps. They were 0.91 and 0.93 eV off (root mean square). Half of the valence offsets were within 0.38 eV, but 19 missed by over 1 eV, and the worst by 3.9 eV. Sorted afterwards, those with a face that is said to be made neutral by a partly filled plane, or with a warning of a field, did no better than predicting no change, and those with a gap of over 6 eV were about 1.2 eV off. The work and the dipole are unchecked. About a fifth of the library was added after this comparison: most of its magnets, ordered alloys and semimetals, every crystal of over 24 atoms, and those with Pr, Nd or a noble gas.", "properties": {"valence offset": {"bar": "missed, with a mean error in a change of 0.92 eV, against a bar of 0.35 and 1.76 for predicting no change", "least_change_taken_as_resolved": "0.95 eV"}, "conduction offset": {"bar": "missed, with a mean error in a change of 0.70 eV, against a bar of 0.35 and 1.42 for predicting no change", "least_change_taken_as_resolved": "0.95 eV"}}}, "known_limit": "Where our DFT code holds a lanthanide's 4f shell in the core, it uses pslibrary's PAW files with an added f projector. That projector was set by agreement with VASP, so a repeat in VASP isn't wholly independent. Our DFT code often warns that a k-mesh, which is shifted off Γ, lacks the crystal's symmetry. For 107 bulk crystals with that warning, the HSE06 gaps were within 0.1 eV of VASP's. Its effect on the slabs is untested.", "warnings": ["The 4f electrons of Dy are held in the core, as for a trivalent atom, by pslibrary's PAW files with an added f projector that was set by agreement with VASP.", "Nothing tests how far the two crystals would react in time, or whether this interface could be grown. Other faces, endings or oxygen contents can give very different values."], "caution": "Some of these results are doubtful; see the notes after them.", "substrate": {"formula": "BiSe2", "space_group": "C2/m", "lattice_lengths_A": [16.756, 4.162, 12.138], "face": "(10-1)", "cells_in_the_ending": 1, "outer_planes_before_relaxing": "Bi, Se at 0.4 Å, Se at 1.0 Å, BiSe at 1.4 Å", "on_the_relaxed_bare_face": "each element's outermost atom lies at a depth of 0.0 Å for Se and 0.9 Å for Bi", "hse06_gap_eV": 0.7, "r2scan_rvv10_gap_without_spin_orbit_coupling_eV": 1.05, "spin_orbit_coupling_included": true, "bare_ionisation_energy_eV": 5.74, "bare_electron_affinity_eV": 5.04}, "film": {"formula": "DyCl3", "space_group": "Cmcm", "lattice_lengths_A": null, "face": "(001)", "cells_in_the_ending": 1, "outer_planes_before_relaxing": "Cl, DyCl at 1.6 Å", "on_the_relaxed_bare_face": "each element's outermost atom lies at a depth of 0.0 Å for Cl and 1.7 Å for Dy", "note": "The lattice lengths are the unstrained crystal's, and the bare levels the strained film's.", "hse06_gap_eV": 4.78, "r2scan_rvv10_gap_without_spin_orbit_coupling_eV": 3.98, "spin_orbit_coupling_included": true, "bare_ionisation_energy_eV": 8.61, "bare_electron_affinity_eV": 3.83}, "fit": null, "values": {"valence_offset_eV": -2.64, "conduction_offset_eV": 1.44, "work_of_separation_J_per_m2": 0.22, "shortest_distance_across_A": 3.21, "interface_dipole_eV": 0.22, "alignment": "straddling (type I), with the lower conduction edge in BiSe₂ and the higher valence edge in BiSe₂"}, "standard_errors": {}, "definitions": {"valence_offset_eV": "The film's valence edge less the substrate's.", "conduction_offset_eV": "The film's conduction edge less the substrate's.", "work_of_separation_J_per_m2": "The energy to part the interface into two relaxed slabs, with the film still strained.", "shortest_distance_across_A": "The shortest distance between an atom of the substrate and one of the film.", "interface_dipole_eV": "How far joining raises the film's levels against the substrate's, from where a common vacuum level puts them."}, "search": ["the learned potential PET-MAD, with D3's dispersion, relaxed 32 placings, and has a work of separation of 0.21 J/m² for this one", "BiSe₂ ends, before relaxing and in one cell of its face, in Bi, Se at 0.4 Å, Se at 1.0 Å, BiSe at 1.4 Å", "DyCl₃ ends, before relaxing and in one cell of its face, in Cl, DyCl at 1.6 Å", "the potential has no spin, and was given Y in place of Dy"], "other_endings": [], "bonding": "shortest distance across 3.21 Å (Dy–Se, the film's atom first); contacts within 1.17 times their covalent radii and 0.7 Å of both atoms' shortest: Dy–Se 0.9 per nm² at 3.21 Å", "structure": {"cell_A": [[-8.324, 0.0, 0.0], [-4.162, -13.454, 0.0], [0.0, 0.0, 60.48]], "symbols": "Bi Se Se Bi Se Se Se Se Bi Se Se Bi Bi Se Se Bi Se Se Se Se Bi Se Se Bi Bi Se Se Bi Se Se Se Se Bi Se Se Bi Bi Se Se Bi Se Se Se Se Bi Se Se Bi Bi Se Se Bi Se Se Se Se Bi Se Se Bi Bi Se Se Bi Se Se Se Se Bi Se Se Bi Bi Se Se Bi Se Se Se Se Bi Se Se Bi Bi Se Se Bi Se Se Se Se Bi Se Se Bi Cl Dy Cl Cl Cl Dy Cl Cl Cl Dy Cl Cl Cl Dy Cl Cl Cl Dy Cl Cl Cl Dy Cl Cl Cl Dy Cl Cl Cl Dy Cl Cl Cl Dy Cl Cl Cl Dy Cl Cl Cl Dy Cl Cl Cl Dy Cl Cl Cl Dy Cl Cl Cl Dy Cl Cl Cl Dy Cl Cl Cl Dy Cl Cl Cl Dy Cl Cl Cl Dy Cl Cl Cl Dy Cl Cl Cl Dy Cl Cl Cl Dy Cl Cl Cl Dy Cl Cl Cl Dy Cl Cl Cl Dy Cl Cl Cl Dy Cl Cl", "substrate_atoms": 96, "positions_from_the_learned_potential_A": [[-8.31, -12.2, 7.6], [-4.17, -7.85, 7.22], [-8.34, -1.2, 8.23], [-6.26, -6.87, 8.78], [-8.33, -4.65, 8.75], [-6.23, -11.89, 9.46], [-6.24, -9.7, 10.32], [-4.16, -3.79, 10.96], [-6.25, -1.66, 11.02], [-8.32, -7.14, 11.49], [-8.32, -13.23, 12.05], [-8.32, -9.69, 12.42], [-6.24, -6.07, 13.29], [-6.24, -2.55, 13.67], [-6.24, -8.63, 14.24], [-4.16, -0.71, 14.6], [-6.24, -12.01, 14.72], [-4.16, -6.04, 15.38], [-8.32, -3.88, 16.34], [-6.24, -11.37, 17.01], [-8.32, -9.21, 17.12], [-6.24, -1.29, 17.48], [-6.24, -7.37, 18.05], [-6.24, -3.84, 18.43], [-8.32, -0.23, 19.3], [-4.16, -10.16, 19.68], [-8.32, -2.79, 20.25], [-6.24, -8.32, 20.61], [-8.32, -6.16, 20.72], [-6.24, -0.19, 21.39], [-6.24, -11.49, 22.34], [-4.16, -5.52, 23.01], [-6.24, -3.36, 23.12], [-8.32, -8.9, 23.48], [-8.32, -1.53, 24.05], [-8.32, -11.46, 24.43], [-6.27, -7.84, 25.4], [-6.24, -4.32, 25.67], [-6.22, -10.44, 26.2], [-4.15, -2.38, 26.64], [-6.25, -0.31, 26.8], [-4.15, -7.71, 27.4], [-9.42, -5.09, 28.71], [-6.22, -12.84, 29.05], [-8.37, -10.49, 28.69], [-6.11, -4.37, 31.35], [-6.28, -9.51, 30.24], [-7.34, -6.58, 30.0], [-4.15, -12.2, 7.6], [-8.33, -7.85, 7.22], [-4.17, -1.2, 8.23], [-10.42, -6.87, 8.78], [-4.17, -4.65, 8.75], [-10.4, -11.89, 9.46], [-10.4, -9.7, 10.32], [-8.32, -3.79, 10.96], [-2.08, -1.66, 11.02], [-4.16, -7.14, 11.49], [-4.16, -13.23, 12.05], [-4.16, -9.69, 12.42], [-2.08, -6.07, 13.29], [-2.08, -2.55, 13.67], [-10.41, -8.63, 14.24], [-8.32, -0.71, 14.6], [-10.41, -12.01, 14.72], [-8.32, -6.04, 15.38], [-4.16, -3.88, 16.34], [-10.41, -11.37, 17.01], [-4.16, -9.21, 17.12], [-2.08, -1.29, 17.48], [-10.41, -7.37, 18.05], [-2.08, -3.84, 18.43], [-4.16, -0.23, 19.3], [-8.32, -10.16, 19.68], [-4.16, -2.79, 20.25], [-10.41, -8.32, 20.61], [-4.16, -6.16, 20.72], [-2.08, -0.19, 21.39], [-10.41, -11.49, 22.34], [-8.32, -5.52, 23.01], [-2.08, -3.36, 23.12], [-4.16, -8.9, 23.48], [-4.16, -1.53, 24.05], [-4.16, -11.46, 24.43], [-10.35, -7.78, 25.23], [-2.08, -4.31, 25.66], [-10.48, -10.32, 26.22], [-8.33, -2.48, 26.61], [-2.07, -0.31, 26.86], [-8.29, -7.66, 27.37], [-5.04, -5.81, 28.52], [-10.39, -12.85, 28.99], [-4.11, -10.65, 28.79], [-2.33, -3.33, 29.78], [-10.34, -9.55, 30.34], [-3.66, -5.39, 30.87], [-6.5, -7.35, 53.26], [-4.52, -8.03, 51.57], [-4.36, -5.38, 51.73], [-6.73, -7.57, 50.03], [-3.66, -7.23, 48.89], [-5.87, -6.77, 47.32], [-6.01, -9.39, 47.32], [-3.65, -7.21, 45.76], [-6.71, -7.54, 44.61], [-4.48, -7.98, 43.06], [-4.34, -5.36, 43.06], [-6.71, -7.54, 41.5], [-3.65, -7.21, 40.35], [-5.87, -6.77, 38.8], [-6.01, -9.39, 38.8], [-3.65, -7.25, 37.21], [-6.77, -7.5, 36.12], [-4.62, -8.16, 34.66], [-4.31, -5.51, 34.36], [-6.66, -7.57, 33.01], [-9.83, -12.74, 53.26], [-7.85, -13.41, 51.57], [-7.69, -10.76, 51.73], [-10.06, -12.95, 50.03], [-6.99, -12.61, 48.89], [-9.2, -12.15, 47.32], [-5.18, -1.32, 47.32], [-6.98, -12.6, 45.76], [-10.04, -12.92, 44.61], [-7.81, -13.36, 43.06], [-7.67, -10.74, 43.06], [-10.04, -12.92, 41.5], [-6.98, -12.59, 40.35], [-9.2, -12.15, 38.8], [-5.18, -1.32, 38.8], [-7.01, -12.63, 37.2], [-10.12, -12.98, 36.06], [-7.93, -13.45, 34.54], [-7.76, -10.81, 34.34], [-9.87, -12.82, 32.81], [-9.0, -4.66, 53.26], [-7.02, -5.34, 51.57], [-6.86, -2.69, 51.73], [-9.23, -4.88, 50.03], [-6.15, -4.54, 48.89], [-8.37, -4.08, 47.32], [-8.51, -6.7, 47.32], [-6.15, -4.52, 45.76], [-9.21, -4.85, 44.61], [-6.98, -5.29, 43.06], [-6.84, -2.67, 43.06], [-9.2, -4.85, 41.5], [-6.14, -4.52, 40.35], [-8.37, -4.08, 38.8], [-8.51, -6.7, 38.8], [-6.14, -4.52, 37.21], [-9.18, -4.9, 36.05], [-6.97, -5.28, 34.38], [-6.96, -2.63, 34.34], [-9.18, -4.76, 32.87], [-4.0, -10.04, 53.26], [-10.35, -10.72, 51.57], [-10.19, -8.07, 51.73], [-4.24, -10.26, 50.03], [-9.48, -9.92, 48.89], [-3.37, -9.46, 47.32], [-11.84, -12.08, 47.32], [-9.47, -9.9, 45.76], [-4.21, -10.23, 44.61], [-10.31, -10.67, 43.06], [-10.17, -8.05, 43.06], [-4.21, -10.23, 41.5], [-9.47, -9.9, 40.35], [-3.37, -9.46, 38.8], [-11.84, -12.08, 38.8], [-9.49, -9.94, 37.2], [-4.25, -10.34, 36.16], [-10.42, -10.79, 34.47], [-10.3, -8.15, 34.3], [-4.24, -10.21, 33.0], [-3.17, -1.97, 53.26], [-1.19, -2.64, 51.57], [-5.19, -13.45, 51.73], [-3.4, -2.19, 50.03], [-8.65, -1.84, 48.89], [-2.54, -1.39, 47.32], [-2.68, -4.01, 47.32], [-8.64, -1.83, 45.76], [-3.38, -2.16, 44.61], [-1.15, -2.6, 43.06], [-5.17, -13.44, 43.06], [-3.38, -2.16, 41.5], [-8.64, -1.83, 40.35], [-2.54, -1.39, 38.8], [-2.68, -4.01, 38.8], [-8.69, -1.85, 37.21], [-3.46, -2.22, 36.09], [-1.28, -2.69, 34.57], [-1.11, -0.05, 34.32], [-3.29, -2.06, 32.88]], "relaxed_positions_A": [[-8.31, -12.2, 7.6], [-4.17, -7.85, 7.22], [-8.34, -1.2, 8.23], [-6.26, -6.87, 8.78], [-8.33, -4.65, 8.75], [-6.23, -11.89, 9.46], [-6.24, -9.7, 10.32], [-4.16, -3.79, 10.96], [-6.25, -1.66, 11.02], [-8.32, -7.14, 11.49], [-8.32, -13.23, 12.05], [-8.32, -9.69, 12.42], [-6.24, -6.07, 13.29], [-6.24, -2.55, 13.67], [-6.24, -8.63, 14.24], [-4.16, -0.71, 14.6], [-6.24, -12.01, 14.72], [-4.16, -6.04, 15.38], [-8.32, -3.88, 16.34], [-6.24, -11.37, 17.01], [-8.32, -9.21, 17.12], [-6.24, -1.29, 17.48], [-6.24, -7.37, 18.05], [-6.24, -3.84, 18.43], [-8.32, -0.23, 19.3], [-4.16, -10.16, 19.68], [-8.32, -2.79, 20.25], [-6.24, -8.32, 20.61], [-8.32, -6.16, 20.72], [-6.24, -0.19, 21.39], [-6.24, -11.49, 22.34], [-4.16, -5.52, 23.01], [-6.24, -3.36, 23.12], [-8.32, -8.9, 23.48], [-8.32, -1.53, 24.05], [-8.32, -11.46, 24.43], [-6.27, -7.83, 25.37], [-6.26, -4.31, 25.68], [-6.22, -10.42, 26.19], [-4.14, -2.39, 26.63], [-6.28, -0.3, 26.77], [-4.17, -7.71, 27.4], [-9.45, -5.13, 28.72], [-6.23, -12.86, 29.03], [-8.33, -10.52, 28.7], [-6.13, -4.41, 31.4], [-6.25, -9.52, 30.24], [-7.33, -6.59, 29.97], [-4.15, -12.2, 7.6], [-8.33, -7.85, 7.22], [-4.17, -1.2, 8.23], [-10.42, -6.87, 8.78], [-4.17, -4.65, 8.75], [-10.4, -11.89, 9.46], [-10.4, -9.7, 10.32], [-8.32, -3.79, 10.96], [-2.08, -1.66, 11.02], [-4.16, -7.14, 11.49], [-4.16, -13.23, 12.05], [-4.16, -9.69, 12.42], [-2.08, -6.07, 13.29], [-2.08, -2.55, 13.67], [-10.41, -8.63, 14.24], [-8.32, -0.71, 14.6], [-10.41, -12.01, 14.72], [-8.32, -6.04, 15.38], [-4.16, -3.88, 16.34], [-10.41, -11.37, 17.01], [-4.16, -9.21, 17.12], [-2.08, -1.29, 17.48], [-10.41, -7.37, 18.05], [-2.08, -3.84, 18.43], [-4.16, -0.23, 19.3], [-8.32, -10.16, 19.68], [-4.16, -2.79, 20.25], [-10.41, -8.32, 20.61], [-4.16, -6.16, 20.72], [-2.08, -0.19, 21.39], [-10.41, -11.49, 22.34], [-8.32, -5.52, 23.01], [-2.08, -3.36, 23.12], [-4.16, -8.9, 23.48], [-4.16, -1.53, 24.05], [-4.16, -11.46, 24.43], [-10.35, -7.78, 25.2], [-2.11, -4.3, 25.67], [-10.47, -10.32, 26.21], [-8.34, -2.46, 26.61], [-2.08, -0.3, 26.83], [-8.29, -7.66, 27.35], [-5.01, -5.79, 28.51], [-10.39, -12.89, 28.98], [-4.06, -10.68, 28.8], [-2.3, -3.34, 29.82], [-10.32, -9.6, 30.37], [-3.66, -5.37, 30.89], [-6.51, -7.37, 53.22], [-4.53, -8.04, 51.53], [-4.37, -5.39, 51.69], [-6.74, -7.59, 49.99], [-3.67, -7.24, 48.85], [-5.88, -6.79, 47.28], [-6.02, -9.41, 47.28], [-3.66, -7.23, 45.72], [-6.72, -7.56, 44.57], [-4.49, -8.0, 43.02], [-4.35, -5.38, 43.02], [-6.72, -7.56, 41.47], [-3.66, -7.23, 40.31], [-5.88, -6.79, 38.76], [-6.02, -9.41, 38.76], [-3.65, -7.26, 37.19], [-6.76, -7.5, 36.12], [-4.61, -8.16, 34.65], [-4.29, -5.51, 34.37], [-6.65, -7.58, 33.02], [-9.84, -12.75, 53.22], [-7.86, -13.42, 51.53], [-7.7, -10.78, 51.69], [-10.07, -12.97, 49.99], [-7.0, -12.62, 48.85], [-9.21, -12.17, 47.28], [-5.19, -1.34, 47.28], [-6.99, -12.61, 45.72], [-10.05, -12.94, 44.57], [-7.82, -13.38, 43.02], [-7.68, -10.76, 43.02], [-10.05, -12.94, 41.47], [-6.99, -12.61, 40.31], [-9.21, -12.17, 38.76], [-5.19, -1.34, 38.76], [-7.02, -12.63, 37.18], [-10.11, -12.99, 36.07], [-7.93, -13.46, 34.53], [-7.75, -10.82, 34.34], [-9.89, -12.83, 32.83], [-9.01, -4.68, 53.22], [-7.03, -5.35, 51.53], [-6.87, -2.7, 51.69], [-9.24, -4.9, 49.99], [-6.16, -4.55, 48.85], [-8.38, -4.1, 47.28], [-8.52, -6.72, 47.28], [-6.16, -4.54, 45.72], [-9.22, -4.87, 44.57], [-6.99, -5.31, 43.02], [-6.85, -2.69, 43.02], [-9.22, -4.87, 41.47], [-6.15, -4.54, 40.31], [-8.38, -4.1, 38.76], [-8.52, -6.72, 38.76], [-6.15, -4.52, 37.19], [-9.17, -4.9, 36.05], [-6.95, -5.28, 34.37], [-6.95, -2.63, 34.36], [-9.18, -4.75, 32.89], [-4.01, -10.06, 53.22], [-10.36, -10.73, 51.53], [-10.2, -8.09, 51.69], [-4.25, -10.28, 49.99], [-9.49, -9.93, 48.85], [-3.39, -9.48, 47.28], [-11.85, -12.1, 47.28], [-9.49, -9.92, 45.72], [-4.22, -10.25, 44.57], [-10.32, -10.69, 43.02], [-10.18, -8.07, 43.02], [-4.22, -10.25, 41.47], [-9.48, -9.92, 40.31], [-3.39, -9.48, 38.76], [-11.85, -12.1, 38.76], [-9.5, -9.95, 37.18], [-4.25, -10.34, 36.16], [-10.42, -10.8, 34.48], [-10.29, -8.15, 34.31], [-4.23, -10.21, 33.01], [-3.18, -1.99, 53.22], [-1.2, -2.66, 51.53], [-5.2, -13.47, 51.69], [-3.41, -2.2, 49.99], [-8.66, -1.86, 48.85], [-2.55, -1.41, 47.28], [-2.69, -4.03, 47.28], [-8.65, -1.85, 45.72], [-3.39, -2.18, 44.57], [-1.16, -2.62, 43.02], [-5.18, -13.45, 43.02], [-3.39, -2.18, 41.47], [-8.65, -1.85, 40.31], [-2.55, -1.41, 38.76], [-2.69, -4.03, 38.76], [-8.69, -1.85, 37.19], [-3.46, -2.22, 36.1], [-1.27, -2.69, 34.56], [-1.11, -0.05, 34.34], [-3.28, -2.06, 32.89]], "largest_force_eV_per_A": 0.068}, "notes_on_the_results": {"warnings": ["The joined cell has rearranged, moving an atom of Se in BiSe₂ by 2.3 Å, and another search could end elsewhere.", "Alone, the slab of BiSe₂ has rearranged, moving an atom of Se by 3.2 Å. Its bare levels are that slab's, and the work is measured against it.", "The comparison with measurements had no search of the whole zone, and took every spin–orbit shift from r²SCAN, so it doesn't test how the edges of BiSe₂ are found here."], "why_null": "Values of lattice_lengths_A and fit that aren't known to be sound are left out."}, "run_times": ["structure search with the learned potential PET-MAD and D3 (196 atoms): 413 s on 16 vCPUs (AMD EPYC).", "r²SCAN+rVV10 potentials and edges of a bulk crystal in our DFT code, 2 runs (8 to 12 atoms): 7 to 14 s each on 16 vCPUs (AMD EPYC).", "HSE06 band edges of a bulk crystal in our DFT code (12 atoms): 15 s on 16 vCPUs (AMD EPYC).", "HSE06 band edges of a bulk crystal in our DFT code (8 atoms): 21 s on 16 vCPUs (AMD EPYC).", "r²SCAN+rVV10 relaxation of a slab in our DFT code, 3 runs (96 to 196 atoms): 99 to 499 s each on 16 vCPUs (Intel Xeon).", "r²SCAN+rVV10 single point of a slab in our DFT code (196 atoms): 410 s on 60 vCPUs (Intel Xeon).", "r²SCAN+rVV10 single point of a slab in our DFT code, 2 runs (96 to 100 atoms): 83 to 198 s each on 16 vCPUs (Intel Xeon).", "HSE06 band edges of BiSe₂, at listed points and over the zone, in our DFT code (12 atoms): 23 s on 16 vCPUs (AMD EPYC).", "HSE06 band edges of BiSe₂ over the zone, without and with spin–orbit coupling, each started from r²SCAN, in our DFT code (12 atoms): 514 s on 16 vCPUs (Intel Xeon).", "HSE06 band edges of DyCl₃, at listed points and over the zone, in our DFT code (8 atoms): 21 s on 16 vCPUs (AMD EPYC)."]}